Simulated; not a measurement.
{"property": "local vibrational modes of a defect", "host": "zircon, ZrSiO₄", "formula": "ZrSiO4", "defect": "P on a site of Si paired with P on a site of Si", "symbol": "P_Si–P_Si", "charge": "0", "space_group_of_the_host": "I4_1/amd", "series": ["Local modes of P on a site of Si paired with another defect, in zircon, ZrSiO₄", "Local modes of P_Si–P_Si in zircon, ZrSiO₄, by charge", "Local modes of P_Si–P_Si(0) across hosts"], "method": "Every value is calculated by DFT, and not measured, in the plane-wave PAW program VASP 6.6.1, and is in the meta-GGA r²SCAN unless it's under another method's name. The cell has 96 sites, on the lattice of r²SCAN in our DFT code, with one mean-value k-point, a cutoff of 500 eV and the PAW files O_GW_new, P_GW, Si and Zr_sv_GW. Each run began with a rough one in PBEsol. The form and spin that it starts from were the lowest at this charge in HSE06, in a search of many sites, shapes and spins in our DFT code, on an earlier build, in which this charge is stable for some Fermi levels. That leaves out states whose carrier spreads into the host's bands. Such a search misses a lower form in about 4% of cases. r²SCAN relaxed that start, and moved each light atom (P#2 and P#1) by ±0.02 Å along three axes. The other force constants began as the perfect supercell's in r²SCAN, with guessed springs for new bonds. Those that a local mode needs were then calculated, by further moves along it, until at least 95% of it lay along calculated moves. That analysis is by our own code. To compare methods, the screened hybrid HSE06 and the GGAs PBEsol and RPBE were each set to relax the defect in that cell, and to move it there along the highest of those modes, up to three (only the highest of a degenerate set), allowing for a small change in their shape. All keep that one lattice. Each method's own would change its values. There is no dispersion term, spin–orbit coupling, temperature or zero-point expansion of the lattice.", "lab_check": "For modes of heavier atoms, r²SCAN passed a check against 45 measured lines in semiconductors, with none in an oxide. It found no mode for one. Its harmonic values of the rest were 2.0% off on average and 9% at worst, and its changes between defects in one host were 8% off, with the right sign in 269 of the 270 that were over 3%. HSE06 was about 2% off, and PBEsol and RPBE 3 to 4% too low. Over both H and heavier atoms, 45 isotope shifts were 4.6% off. Most of the measured lines were read in abstracts, reviews and tables, and no mode in a gap of the host's bands was among them.", "known_error": "In 95 defects in oxides, nitrides and other crystals with wide gaps, a cell of about twice this size changed local modes by 0.5% on average and 2.6% at most, but for one that relaxed otherwise. A 2×2×2 k-mesh changed those of about 120 defects by 0.2% on average and 3% at most. Harder PAW files at 950 eV changed 115 defects' modes by 0.5% on average and 7% at most. Moving every atom changed three defects' by at most 0.2%. A mode near a band's edge can count as local in one cell and not in another, and one can be missed if it's weakly localised, above all in a gap, or if it lies mostly on a displaced neighbour. Under 1,000 cm⁻¹ HSE06's values, which come from its forces, are now and then rough. ", "definitions": "A local mode here lies outside the perfect crystal's phonon bands (over 1% above their top, or in a gap and 2.5% clear of them), and has at least 30% of its kinetic energy on the light atoms and their neighbours. The defect's other atoms may have modes of their own, which are given apart, and only where they were calculated and lie over 2% above the bands. The point group is that of the atoms within about 3 Å of the defect, to 0.05 Å. Modes that it makes degenerate are given as one, at their mean, since the cell's shape and its k-points can split them, and can lower the point group too. Wavenumbers are harmonic unless they're called anharmonic, and are for each element's commonest isotope. Whether a mode shows in infrared absorption or Raman scattering isn't calculated. A light atom's force constants and own wavenumbers are with every other atom held, along its three principal axes, and aren't lines of a spectrum. Its quartiles are those of the wavenumbers among which its kinetic energy along that axis is shared once all atoms move. Inside the host's bands these are rough, since they rest mostly on the perfect crystal's force constants, and are no sharp lines. A small v is a vacancy.", "notes": ["In the search r²SCAN preferred a somewhat different structure, so in r²SCAN this one may be metastable."], "structure_in_r²SCAN": {"shape": "One P lies between the sites, with 3 O at 1.56 to 1.59 Å and 1 Si at 2.31 Å. One P lies on a 4-fold site of Si, with 4 O at 1.53 to 1.55 Å. A 4-fold site of Si is empty, 1.09 Å from the P and 3.63 Å from the P. Those two atoms are 4.41 Å apart.", "point_group": "Cs", "atoms_Å": {"P#1": "0.000 0.000 0.000", "P#2": "0.000 -4.297 1.014", "O#3": "1.188 -4.287 0.042", "O#4": "-1.188 -4.287 0.042", "O#5": "0.000 -5.489 1.996", "O#6": "0.000 -3.121 2.020", "O#7": "0.000 0.219 -1.543", "O#8": "-1.182 -0.872 0.602", "O#9": "1.182 -0.872 0.602", "Si#10": "0.000 2.096 0.965"}, "largest_force_left_eV/Å": 0.006}, "electrons_in_r²SCAN": {"net_spin_μB": 0, "least_gap_within_one_spin_at_the_k_point_eV": 3.39, "energies_of_other_net_spins_above_it_unrelaxed_eV": {"2 μB": 3.76}}, "top_of_the_host's_phonon_bands_in_r²SCAN": "1104 cm⁻¹, from the force constants of a perfect cell of 180 sites. Those lack the long-range field of the longest longitudinal optical waves, which may lie higher, or in a gap. Without that field a gap among the optical bands can also close, and a mode in it then isn't listed.", "local_modes": [{"r²SCAN_wavenumber_cm⁻¹": 1124, "degeneracy": 1, "lies": "2% above the host's phonon bands, but so near them that the longest longitudinal optical waves, which the cell lacks, may reach it", "shares_of_its_kinetic_energy": {"P#2": 0.26, "O#3": 0.13, "O#4": 0.13, "O#5": 0.07, "O#6": 0.06}, "moves_for_a_longest_of_1": {"P#1": "0.00 -0.01 0.08", "P#2": "0.00 -0.03 1.00", "O#3": "0.79 0.01 -0.57", "O#4": "-0.79 0.01 -0.57", "O#5": "0.00 0.56 -0.44", "O#6": "0.00 -0.52 -0.42", "O#7": "0.00 -0.01 -0.13"}, "changes_of_bonds_with_those_moves": {"P#2–O#3": 1.61, "P#2–O#4": 1.6, "P#2–O#5": -1.37, "P#2–O#6": -1.29, "P#1–O#7": 0.2}, "direction_of_P#2's_move": "2° from the c axis", "by_method_cm⁻¹": {"r²SCAN": 1124, "HSE06": 1134, "PBEsol": 1099, "RPBE": 1107}, "methods'_range_as_%_of_their_mean": 3.1}], "light_atoms_in_r²SCAN": [{"atom": "P#2", "neighbours_Å": {"O#3": 1.535, "O#4": 1.535, "O#5": 1.545, "O#6": 1.548}, "principal_axes": [{"axis": "0.00 -0.02 1.00", "force_constant_eV/Å²": 72.6, "own_wavenumber_cm⁻¹": 798, "quartiles_cm⁻¹": [360, 660, 1120]}, {"axis": "1.00 0.01 0.00", "force_constant_eV/Å²": 59.0, "own_wavenumber_cm⁻¹": 719, "quartiles_cm⁻¹": [320, 550, 1040]}, {"axis": "-0.01 1.00 0.02", "force_constant_eV/Å²": 53.9, "own_wavenumber_cm⁻¹": 688, "quartiles_cm⁻¹": [280, 530, 980]}]}, {"atom": "P#1", "neighbours_Å": {"O#7": 1.558, "O#9": 1.587, "O#8": 1.587, "Si#10": 2.308}, "principal_axes": [{"axis": "0.00 -0.43 0.90", "force_constant_eV/Å²": 61.6, "own_wavenumber_cm⁻¹": 735, "quartiles_cm⁻¹": [380, 600, 990]}, {"axis": "1.00 0.01 0.00", "force_constant_eV/Å²": 38.7, "own_wavenumber_cm⁻¹": 583, "quartiles_cm⁻¹": [240, 430, 850]}, {"axis": "-0.01 0.90 0.43", "force_constant_eV/Å²": 36.7, "own_wavenumber_cm⁻¹": 568, "quartiles_cm⁻¹": [270, 450, 670]}]}], "bonds_by_method_Å": {"mean from P#2 to O#3, O#4, O#5 and O#6": {"r²SCAN": 1.54, "HSE06": 1.54, "PBEsol": 1.551, "RPBE": 1.552}, "mean from P#1 to O#7, O#9 and O#8": {"r²SCAN": 1.578, "HSE06": 1.576, "PBEsol": 1.591, "RPBE": 1.592}}, "host_crystal": {"primitive_cell_Å": ["3.3114 3.3114 2.9940", "-3.3114 -3.3114 2.9940", "3.3114 -3.3114 -2.9940"], "supercell_matrices": {"96 sites": [[2, 0, 0], [0, 2, 0], [0, 0, 2]]}}, "run_times": ["r²SCAN relaxation, force constants and local modes, in VASP, in the small cell (96 atoms): 13,253 s on 16 vCPUs (AMD EPYC).", "HSE06 relaxation and displacements, in VASP, in the small cell (96 atoms): 5,961 s on 32 vCPUs (AMD EPYC).", "PBEsol relaxation and displacements, in VASP, in the small cell (96 atoms): 928 s on 16 vCPUs (AMD EPYC).", "RPBE relaxation and displacements, in VASP, in the small cell (96 atoms): 2,525 s on 16 vCPUs (AMD EPYC).", "r²SCAN single point at another spin, in VASP, in the small cell (96 atoms): 672 s on 16 vCPUs (AMD EPYC)."]}